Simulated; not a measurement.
{"material": "C222₁ Y₃TaO₇(100) on I4₁/amd TiO₂(101)", "family": "junctions of semiconductors and insulators", "design": {"substrate": "TiO2 I4_1/amd", "film": "Y3TaO7", "fit": 1}, "method": "One abrupt interface between two stoichiometric slabs in vacuum, at 0 K, with the film strained to the substrate. Indices are on the axes of each space group's standard setting. Each crystal was relaxed beforehand in r²SCAN+rVV10 in VASP. The learned potential PET-MAD ranked its faces and endings, and with D3 chose the arrangement, and but for magnetic metals and some other magnets set the film's thinning and inner displacements and each slab's far face, which DFT holds as they are. r²SCAN+rVV10 in our DFT code (PAW, 480 eV, dipole correction) relaxed up to 6 Å on each side of the interface, and the same atoms of each slab alone, for up to three pairs of endings. The values are those of the pair with the highest work of separation less the cost of its two cuts, which is the potential's less what the bare slabs gain in DFT. Band edges are those of the unstrained bulk crystals in HSE06, plus any spin–orbit shift from r²SCAN in VASP, lined up by the atoms' potentials in each slab's middle, and followed to the interface along any field there.", "check_against_measurements": {"summary": "The valence offsets were compared with published measurements on 103 pairs, whatever face was measured, and the conduction offsets on 40, many of them derived from measured gaps. They were 0.91 and 0.93 eV off (root mean square). Half of the valence offsets were within 0.38 eV, but 19 missed by over 1 eV, and the worst by 3.9 eV. Sorted afterwards, those with a face that is said to be made neutral by a partly filled plane, or with a warning of a field, did no better than predicting no change, and those with a gap of over 6 eV were about 1.2 eV off. The work and the dipole are unchecked. About a fifth of the library was added after this comparison: most of its magnets, ordered alloys and semimetals, every crystal of over 24 atoms, and those with Pr, Nd or a noble gas.", "properties": {"valence offset": {"bar": "missed, with a mean error in a change of 0.92 eV, against a bar of 0.35 and 1.76 for predicting no change", "least_change_taken_as_resolved": "0.95 eV"}, "conduction offset": {"bar": "missed, with a mean error in a change of 0.70 eV, against a bar of 0.35 and 1.42 for predicting no change", "least_change_taken_as_resolved": "0.95 eV"}}}, "known_limit": "Our DFT code often warns that a k-mesh, which is shifted off Γ, lacks the crystal's symmetry. For 107 bulk crystals with that warning, the HSE06 gaps were within 0.1 eV of VASP's. Its effect on the slabs is untested.", "warnings": ["Nothing tests how far the two crystals would react in time, or whether this interface could be grown. Other faces, endings or oxygen contents can give very different values."], "caution": "Some of these results are doubtful; see the notes after them.", "substrate": {"formula": "TiO2", "space_group": "I4_1/amd", "lattice_lengths_A": [3.785, 3.785, 9.516], "face": "(101)", "cells_in_the_ending": 1, "outer_planes_before_relaxing": "O, TiO at 0.8 Å, TiO at 1.5 Å, O at 2.3 Å", "on_the_relaxed_bare_face": "each element's outermost atom lies at a depth of 0.0 Å for O and 0.8 Å for Ti", "hse06_gap_eV": 3.59, "r2scan_rvv10_gap_without_spin_orbit_coupling_eV": 2.48, "spin_orbit_coupling_included": false, "bare_ionisation_energy_eV": 8.53, "bare_electron_affinity_eV": 4.94}, "film": {"formula": "Y3TaO7", "space_group": "C222_1", "lattice_lengths_A": [7.451, 10.467, 7.424], "face": "(100)", "cells_in_the_ending": 1, "outer_planes_before_relaxing": "YO, YO at 0.6 Å, O₂ at 0.8 Å, YTa₂O₆ at 2.2 Å (the cut goes through a plane of Y₂O₄, and leaves it partly filled, with YO)", "on_the_relaxed_bare_face": "each element's outermost atom lies at a depth of 0.0 Å for O, 0.5 Å for Y and 2.2 Å for Ta", "note": "The lattice lengths are the unstrained crystal's, and the bare levels the strained film's.", "hse06_gap_eV": 5.07, "r2scan_rvv10_gap_without_spin_orbit_coupling_eV": 4.06, "spin_orbit_coupling_included": true, "bare_ionisation_energy_eV": 6.32, "bare_electron_affinity_eV": 1.25}, "fit": "1 cell of Y₃TaO₇(100) on 4 of TiO₂(101), with [001] along [010], in 77.5 Å² and 254 atoms; the film is strained by +2.0% and −2.1% in the plane and −0.2% along its normal", "values": {"valence_offset_eV": 0.66, "conduction_offset_eV": 2.13, "work_of_separation_J_per_m2": 1.22, "shortest_distance_across_A": 1.77, "interface_dipole_eV": -1.56, "alignment": "staggered (type II), with the lower conduction edge in TiO₂ and the higher valence edge in Y₃TaO₇"}, "standard_errors": {}, "definitions": {"valence_offset_eV": "The film's valence edge less the substrate's.", "conduction_offset_eV": "The film's conduction edge less the substrate's.", "work_of_separation_J_per_m2": "The energy to part the interface into two relaxed slabs, with the film still strained.", "shortest_distance_across_A": "The shortest distance between an atom of the substrate and one of the film.", "interface_dipole_eV": "How far joining raises the film's levels against the substrate's, from where a common vacuum level puts them."}, "search": ["the learned potential PET-MAD, with D3's dispersion, relaxed 32 placings of 2 pairs of endings, and has a work of separation of 1.28 J/m² for this one", "TiO₂ ends, before relaxing and in one cell of its face, in O, TiO at 0.8 Å, TiO at 1.5 Å, O at 2.3 Å", "Y₃TaO₇ ends, before relaxing and in one cell of its face, in YO, YO at 0.6 Å, O₂ at 0.8 Å, YTa₂O₆ at 2.2 Å (the cut goes through a plane of Y₂O₄, and leaves it partly filled, with YO)", "Y₃TaO₇ is chiral, and the search may have laid it in either hand"], "other_endings": ["in the same DFT with Y₃TaO₇ ending in Y₂, O₄ at 0.5 Å, YTa₂O₆ at 2.0 Å, Y at 2.2 Å (the cut goes through a plane of Y₄O₂, and leaves it partly filled, with Y₂), which ranks 0.29 J/m² behind: valence offset +1.32 eV, conduction offset +2.79 eV, dipole −1.68 eV and work of separation 1.08 J/m², with a bare ionisation energy of 5.54 eV for Y₃TaO₇ and O–Ti nearest across (its joined cell's furthest atom, of O, moved 1.30 Å; less sure, for a field in a slab, a rearranged joined cell and a rearranged bare slab)"], "bonding": "shortest distance across 1.77 Å (O–Ti, the film's atom first); contacts within 1.17 times their covalent radii and 0.7 Å of both atoms' shortest: O–Ti 2.6 per nm² at 1.77–1.84 Å, Y–O 9.0 per nm² at 2.30–2.94 Å", "structure": {"cell_A": [[-7.571, 0.0, 0.0], [0.0, -10.242, 0.0], [0.0, 0.0, 53.76]], "symbols": "O Ti O O Ti O O Ti O O Ti O O Ti O O Ti O O Ti O O Ti O O Ti O O Ti O O Ti O O Ti O O Ti O O Ti O O Ti O O Ti O O Ti O O Ti O O Ti O O Ti O O Ti O O Ti O O Ti O O Ti O O Ti O O Ti O O Ti O O Ti O O Ti O O Ti O O Ti O O Ti O O Ti O O Ti O O Ti O O Ti O O Ti O O Ti O O Ti O O Ti O O Ti O O Ti O O Ti O O Ti O O Ti O O Ti O O Ti O O Ti O O Y Y O O O Y Ta O O O O O O Ta Y O O O O Y Y Y Y O O O O Y Ta O O O O O O Ta Y O O O O Y Y Y Y O O O O Y Ta O O O O O O Ta Y O O O O Y Y Y Y O O O O Y Ta O O O O O O Ta Y O O O O Y Y Y Y O O O O Y Ta O O O O O O Ta Y O O O Y Y O", "substrate_atoms": 144, "positions_from_the_learned_potential_A": [[-5.68, -4.17, 6.93], [-5.68, -2.56, 7.79], [-3.79, -2.06, 7.56], [-5.68, -0.61, 8.34], [-3.79, -0.23, 8.35], [-5.68, -3.5, 9.3], [-3.79, -0.62, 10.39], [-5.67, -3.98, 11.19], [-3.79, -3.58, 11.32], [-5.68, -2.1, 11.87], [-3.79, -1.74, 12.02], [-5.68, -5.01, 12.75], [-3.79, -2.07, 13.92], [-3.79, -0.22, 14.66], [-3.79, -4.98, 14.8], [-5.68, -3.5, 15.39], [-3.79, -3.13, 15.54], [-3.79, -1.29, 16.27], [-3.79, -3.47, 17.44], [-3.79, -1.62, 18.17], [-5.68, -1.26, 18.32], [-5.68, -4.9, 18.91], [-3.79, -4.53, 19.05], [-3.79, -2.69, 19.79], [-3.79, -4.87, 20.96], [-3.79, -3.02, 21.69], [-5.68, -2.69, 21.83], [-3.79, -1.18, 22.38], [-5.67, -0.8, 22.5], [-3.76, -4.1, 23.34], [-5.69, -1.26, 24.39], [-3.76, -4.52, 25.23], [-5.73, -4.29, 25.69], [-3.81, -2.68, 25.91], [-5.68, -2.14, 25.95], [-5.6, -0.57, 26.77], [-1.9, -4.17, 6.93], [-1.9, -2.56, 7.79], [-0.0, -2.06, 7.56], [-1.9, -0.61, 8.34], [-0.01, -0.23, 8.35], [-1.89, -3.5, 9.3], [-0.0, -0.62, 10.39], [-1.89, -3.98, 11.19], [-7.57, -3.58, 11.32], [-1.89, -2.1, 11.87], [-0.0, -1.74, 12.02], [-1.89, -5.01, 12.75], [-0.0, -2.07, 13.92], [-0.0, -0.22, 14.66], [-0.0, -4.98, 14.8], [-1.89, -3.5, 15.39], [-0.0, -3.13, 15.54], [-0.0, -1.29, 16.27], [-0.0, -3.47, 17.44], [-0.0, -1.62, 18.17], [-1.89, -1.26, 18.32], [-1.89, -4.9, 18.91], [-0.0, -4.53, 19.05], [-0.0, -2.69, 19.79], [-0.0, -4.87, 20.96], [-0.0, -3.02, 21.69], [-1.88, -2.69, 21.84], [-7.56, -1.2, 22.38], [-1.89, -0.82, 22.61], [-7.56, -4.02, 23.34], [-1.91, -1.26, 24.45], [-0.0, -4.27, 25.11], [-1.77, -4.28, 25.72], [-0.01, -2.55, 26.03], [-1.99, -2.2, 26.47], [-1.93, -0.46, 26.84], [-3.79, -9.29, 6.93], [-3.79, -7.68, 7.79], [-1.89, -7.18, 7.56], [-3.79, -5.73, 8.34], [-1.9, -5.35, 8.35], [-3.79, -8.62, 9.3], [-1.89, -5.74, 10.39], [-3.78, -9.1, 11.19], [-1.89, -8.7, 11.32], [-3.79, -7.22, 11.87], [-1.89, -6.86, 12.02], [-3.79, -10.13, 12.75], [-1.89, -7.19, 13.92], [-1.89, -5.34, 14.66], [-1.89, -10.1, 14.8], [-3.79, -8.62, 15.39], [-1.89, -8.26, 15.54], [-1.89, -6.41, 16.27], [-1.89, -8.59, 17.44], [-1.89, -6.74, 18.17], [-3.79, -6.38, 18.32], [-3.79, -10.02, 18.91], [-1.89, -9.65, 19.05], [-1.89, -7.81, 19.79], [-1.89, -9.99, 20.96], [-1.89, -8.14, 21.69], [-3.79, -7.78, 21.84], [-1.87, -6.3, 22.43], [-3.79, -5.95, 22.6], [-1.85, -9.25, 23.28], [-3.81, -6.33, 24.41], [-1.87, -9.78, 25.24], [-3.76, -9.34, 25.3], [-1.86, -7.83, 25.87], [-3.7, -7.54, 26.11], [-3.62, -5.62, 26.71], [-0.0, -9.29, 6.93], [-0.0, -7.68, 7.79], [-5.68, -7.18, 7.56], [-0.0, -5.73, 8.34], [-5.69, -5.35, 8.35], [-0.0, -8.62, 9.3], [-5.68, -5.74, 10.39], [-7.57, -9.1, 11.19], [-5.68, -8.7, 11.32], [-0.0, -7.22, 11.87], [-5.68, -6.86, 12.02], [-0.0, -10.13, 12.75], [-5.68, -7.19, 13.92], [-5.68, -5.34, 14.66], [-5.68, -10.1, 14.8], [-0.0, -8.62, 15.39], [-5.68, -8.26, 15.54], [-5.68, -6.41, 16.27], [-5.68, -8.59, 17.44], [-5.68, -6.74, 18.17], [-0.0, -6.38, 18.32], [-0.0, -10.02, 18.91], [-5.68, -9.65, 19.05], [-5.68, -7.81, 19.79], [-5.68, -9.99, 20.96], [-5.68, -8.14, 21.69], [-7.56, -7.76, 21.84], [-5.7, -6.3, 22.41], [-0.0, -5.96, 22.52], [-5.69, -9.26, 23.29], [-7.57, -6.17, 24.51], [-5.63, -9.66, 25.26], [-7.54, -9.37, 25.36], [-5.66, -7.79, 25.88], [-7.57, -7.48, 25.81], [-7.56, -6.61, 27.37], [-7.28, -6.88, 46.83], [-5.56, -5.62, 46.62], [-1.37, -5.37, 46.53], [-3.57, -4.4, 46.46], [-7.07, -4.18, 46.42], [-0.43, -1.51, 45.7], [-7.21, -8.19, 44.92], [-7.33, -2.91, 44.88], [-5.36, -9.41, 44.84], [-1.87, -6.63, 45.01], [-5.33, -2.67, 44.91], [-1.57, -3.86, 44.82], [-5.19, -6.65, 44.86], [-1.49, -9.23, 44.55], [-3.51, -3.31, 44.78], [-3.43, -8.26, 44.45], [-3.09, -1.68, 43.96], [-3.67, -4.33, 43.25], [-7.28, -1.9, 43.18], [-7.09, -4.45, 43.31], [-5.29, -0.72, 43.31], [-1.51, -5.52, 43.09], [-1.41, -0.45, 42.98], [-5.45, -5.85, 42.82], [-3.64, -9.61, 42.59], [-3.24, -6.98, 42.59], [-6.88, -9.64, 42.43], [-7.47, -7.07, 42.69], [-7.19, -3.14, 41.27], [-7.22, -8.29, 41.12], [-5.33, -4.58, 41.12], [-1.55, -1.77, 41.12], [-5.33, -7.64, 41.12], [-1.54, -8.94, 41.12], [-5.33, -1.84, 41.12], [-1.54, -4.5, 41.12], [-3.44, -8.29, 41.11], [-3.44, -3.18, 40.97], [-3.17, -6.98, 39.72], [-3.7, -9.61, 39.71], [-7.42, -7.02, 39.6], [-7.03, -9.57, 39.6], [-5.29, -5.91, 39.38], [-1.58, -0.43, 39.38], [-1.51, -5.55, 39.13], [-5.36, -0.79, 39.13], [-3.63, -4.45, 38.91], [-3.25, -1.9, 38.92], [-6.96, -4.49, 38.8], [-7.48, -1.86, 38.8], [-7.22, -8.29, 37.55], [-7.22, -3.17, 37.4], [-5.33, -9.7, 37.4], [-1.55, -6.89, 37.4], [-5.33, -2.52, 37.4], [-1.54, -3.82, 37.4], [-5.33, -6.96, 37.4], [-1.54, -9.63, 37.4], [-3.44, -3.17, 37.39], [-3.44, -8.3, 37.25], [-3.17, -1.86, 36.0], [-3.7, -4.48, 35.99], [-7.42, -1.9, 35.88], [-7.03, -4.45, 35.88], [-5.29, -0.79, 35.66], [-1.58, -5.55, 35.66], [-1.51, -0.43, 35.41], [-5.36, -5.91, 35.41], [-3.63, -9.57, 35.19], [-3.25, -7.02, 35.2], [-6.96, -9.61, 35.08], [-7.48, -6.98, 35.08], [-7.22, -3.17, 33.83], [-7.19, -8.29, 33.69], [-5.3, -4.55, 33.74], [-1.52, -1.76, 33.6], [-5.33, -7.58, 33.67], [-1.55, -8.89, 33.68], [-5.35, -1.8, 33.6], [-1.56, -4.49, 33.73], [-3.44, -8.31, 33.67], [-3.47, -3.15, 33.65], [-3.25, -7.0, 32.16], [-3.77, -9.63, 32.35], [-7.46, -6.96, 32.2], [-7.03, -9.57, 32.21], [-5.27, -5.81, 31.95], [-1.59, -0.36, 31.84], [-1.58, -5.54, 31.72], [-5.36, -0.7, 31.39], [-3.59, -4.22, 31.65], [-3.22, -1.67, 31.12], [-6.94, -4.24, 31.65], [-7.55, -1.56, 30.74], [-7.3, -8.21, 30.24], [-7.15, -3.25, 30.08], [-5.38, -9.38, 29.98], [-1.55, -6.64, 29.8], [-5.29, -2.63, 29.87], [-1.48, -3.88, 30.19], [-5.67, -6.66, 29.98], [-1.66, -9.3, 30.17], [-3.38, -3.19, 29.95], [-3.49, -8.19, 29.98], [-2.39, -2.78, 28.18], [-3.83, -4.83, 29.12], [-7.11, -4.19, 28.42], [-1.71, -5.26, 28.17], [-5.49, -5.79, 28.02], [-3.89, -7.75, 27.86]], "relaxed_positions_A": [[-5.68, -4.17, 6.93], [-5.68, -2.56, 7.79], [-3.79, -2.06, 7.56], [-5.68, -0.61, 8.34], [-3.79, -0.23, 8.35], [-5.68, -3.5, 9.3], [-3.79, -0.62, 10.39], [-5.67, -3.98, 11.19], [-3.79, -3.58, 11.32], [-5.68, -2.1, 11.87], [-3.79, -1.74, 12.02], [-5.68, -5.01, 12.75], [-3.79, -2.07, 13.92], [-3.79, -0.22, 14.66], [-3.79, -4.98, 14.8], [-5.68, -3.5, 15.39], [-3.79, -3.13, 15.54], [-3.79, -1.29, 16.27], [-3.79, -3.47, 17.44], [-3.79, -1.62, 18.17], [-5.68, -1.26, 18.32], [-5.68, -4.9, 18.91], [-3.79, -4.53, 19.05], [-3.79, -2.69, 19.79], [-3.79, -4.87, 20.96], [-3.79, -3.02, 21.69], [-5.68, -2.68, 21.83], [-3.79, -1.18, 22.39], [-5.68, -0.8, 22.51], [-3.76, -4.09, 23.34], [-5.7, -1.26, 24.41], [-3.78, -4.49, 25.24], [-5.73, -4.26, 25.68], [-3.82, -2.66, 25.94], [-5.68, -2.12, 25.99], [-5.62, -0.55, 26.79], [-1.9, -4.17, 6.93], [-1.9, -2.56, 7.79], [-0.0, -2.06, 7.56], [-1.9, -0.61, 8.34], [-0.01, -0.23, 8.35], [-1.89, -3.5, 9.3], [-0.0, -0.62, 10.39], [-1.89, -3.98, 11.19], [-7.57, -3.58, 11.32], [-1.89, -2.1, 11.87], [0.0, -1.74, 12.02], [-1.89, -5.01, 12.75], [0.0, -2.07, 13.92], [0.0, -0.22, 14.66], [0.0, -4.98, 14.8], [-1.89, -3.5, 15.39], [0.0, -3.13, 15.54], [0.0, -1.29, 16.27], [0.0, -3.47, 17.44], [0.0, -1.62, 18.17], [-1.89, -1.26, 18.32], [-1.89, -4.9, 18.91], [0.0, -4.53, 19.05], [0.0, -2.69, 19.79], [0.0, -4.87, 20.96], [0.0, -3.02, 21.69], [-1.89, -2.69, 21.84], [-7.56, -1.2, 22.39], [-1.89, -0.82, 22.61], [-7.56, -4.01, 23.34], [-1.91, -1.25, 24.46], [-0.02, -4.25, 25.12], [-1.8, -4.24, 25.69], [-0.01, -2.56, 26.06], [-1.98, -2.19, 26.49], [-1.91, -0.44, 26.85], [-3.79, -9.29, 6.93], [-3.79, -7.68, 7.79], [-1.89, -7.18, 7.56], [-3.79, -5.73, 8.34], [-1.9, -5.35, 8.35], [-3.79, -8.62, 9.3], [-1.89, -5.74, 10.39], [-3.78, -9.1, 11.19], [-1.89, -8.7, 11.32], [-3.79, -7.22, 11.87], [-1.89, -6.86, 12.02], [-3.79, -10.13, 12.75], [-1.89, -7.19, 13.92], [-1.89, -5.34, 14.66], [-1.89, -10.1, 14.8], [-3.79, -8.62, 15.39], [-1.89, -8.26, 15.54], [-1.89, -6.41, 16.27], [-1.89, -8.59, 17.44], [-1.89, -6.74, 18.17], [-3.79, -6.38, 18.32], [-3.79, -10.02, 18.91], [-1.89, -9.65, 19.05], [-1.89, -7.81, 19.79], [-1.89, -9.99, 20.96], [-1.89, -8.14, 21.69], [-3.79, -7.78, 21.84], [-1.87, -6.29, 22.44], [-3.78, -5.94, 22.61], [-1.85, -9.24, 23.28], [-3.81, -6.31, 24.42], [-1.88, -9.76, 25.25], [-3.77, -9.33, 25.32], [-1.86, -7.82, 25.86], [-3.7, -7.51, 26.12], [-3.63, -5.59, 26.71], [-0.0, -9.29, 6.93], [-0.0, -7.68, 7.79], [-5.68, -7.18, 7.56], [-0.0, -5.73, 8.34], [-5.69, -5.35, 8.35], [-0.0, -8.62, 9.3], [-5.68, -5.74, 10.39], [-7.57, -9.1, 11.19], [-5.68, -8.7, 11.32], [0.0, -7.22, 11.87], [-5.68, -6.86, 12.02], [0.0, -10.13, 12.75], [-5.68, -7.19, 13.92], [-5.68, -5.34, 14.66], [-5.68, -10.1, 14.8], [0.0, -8.62, 15.39], [-5.68, -8.26, 15.54], [-5.68, -6.41, 16.27], [-5.68, -8.59, 17.44], [-5.68, -6.74, 18.17], [0.0, -6.38, 18.32], [0.0, -10.02, 18.91], [-5.68, -9.65, 19.05], [-5.68, -7.81, 19.79], [-5.68, -9.99, 20.96], [-5.68, -8.14, 21.69], [-7.57, -7.75, 21.85], [-5.7, -6.3, 22.42], [0.0, -5.95, 22.53], [-5.69, -9.26, 23.3], [-7.56, -6.15, 24.52], [-5.63, -9.65, 25.27], [-7.54, -9.35, 25.37], [-5.66, -7.78, 25.89], [-7.57, -7.47, 25.81], [-7.56, -6.6, 27.37], [-7.29, -6.88, 46.83], [-5.56, -5.61, 46.62], [-1.37, -5.37, 46.54], [-3.57, -4.4, 46.47], [-7.08, -4.18, 46.42], [-0.43, -1.51, 45.7], [-7.22, -8.19, 44.92], [-7.33, -2.91, 44.88], [-5.36, -9.4, 44.85], [-1.88, -6.63, 45.02], [-5.33, -2.66, 44.92], [-1.58, -3.86, 44.83], [-5.19, -6.65, 44.87], [-1.49, -9.23, 44.55], [-3.52, -3.31, 44.78], [-3.44, -8.26, 44.46], [-3.09, -1.68, 43.97], [-3.68, -4.33, 43.25], [-7.28, -1.9, 43.19], [-7.09, -4.45, 43.31], [-5.29, -0.72, 43.32], [-1.52, -5.52, 43.1], [-1.42, -0.44, 42.98], [-5.45, -5.85, 42.82], [-3.65, -9.61, 42.59], [-3.25, -6.98, 42.6], [-6.88, -9.64, 42.44], [-7.47, -7.07, 42.69], [-7.2, -3.13, 41.27], [-7.23, -8.29, 41.13], [-5.33, -4.58, 41.12], [-1.55, -1.77, 41.12], [-5.33, -7.64, 41.12], [-1.55, -8.94, 41.12], [-5.33, -1.84, 41.12], [-1.55, -4.5, 41.12], [-3.44, -8.29, 41.12], [-3.44, -3.17, 40.97], [-3.17, -6.98, 39.72], [-3.7, -9.6, 39.72], [-7.42, -7.02, 39.61], [-7.03, -9.57, 39.61], [-5.3, -5.91, 39.39], [-1.58, -0.43, 39.39], [-1.51, -5.55, 39.14], [-5.37, -0.79, 39.14], [-3.63, -4.45, 38.92], [-3.25, -1.9, 38.92], [-6.96, -4.49, 38.81], [-7.49, -1.86, 38.81], [-7.23, -8.29, 37.55], [-7.23, -3.17, 37.41], [-5.33, -9.7, 37.4], [-1.55, -6.89, 37.4], [-5.33, -2.52, 37.4], [-1.55, -3.82, 37.4], [-5.33, -6.96, 37.4], [-1.55, -9.62, 37.4], [-3.44, -3.17, 37.4], [-3.44, -8.3, 37.25], [-3.17, -1.86, 36.01], [-3.7, -4.48, 36.0], [-7.42, -1.9, 35.89], [-7.03, -4.45, 35.89], [-5.3, -0.79, 35.67], [-1.58, -5.55, 35.67], [-1.51, -0.43, 35.42], [-5.37, -5.91, 35.42], [-3.63, -9.57, 35.2], [-3.25, -7.02, 35.2], [-6.96, -9.61, 35.09], [-7.49, -6.98, 35.09], [-7.23, -3.17, 33.83], [-7.22, -8.29, 33.69], [-5.3, -4.56, 33.74], [-1.51, -1.75, 33.61], [-5.34, -7.6, 33.68], [-1.56, -8.89, 33.68], [-5.36, -1.8, 33.6], [-1.57, -4.49, 33.73], [-3.46, -8.31, 33.68], [-3.47, -3.14, 33.64], [-3.25, -6.99, 32.17], [-3.78, -9.62, 32.35], [-7.46, -6.96, 32.21], [-7.03, -9.57, 32.21], [-5.28, -5.83, 31.97], [-1.6, -0.36, 31.86], [-1.58, -5.54, 31.73], [-5.37, -0.7, 31.42], [-3.6, -4.25, 31.65], [-3.23, -1.71, 31.19], [-6.93, -4.23, 31.65], [-7.57, -1.54, 30.74], [-7.31, -8.23, 30.24], [-7.16, -3.24, 30.09], [-5.38, -9.39, 29.99], [-1.54, -6.63, 29.8], [-5.29, -2.62, 29.88], [-1.49, -3.87, 30.19], [-5.66, -6.67, 29.99], [-1.67, -9.29, 30.19], [-3.39, -3.19, 29.97], [-3.51, -8.19, 30.0], [-2.38, -2.77, 28.18], [-3.83, -4.83, 29.12], [-7.11, -4.19, 28.44], [-1.72, -5.25, 28.19], [-5.49, -5.79, 28.04], [-3.87, -7.71, 27.87]], "largest_force_eV_per_A": 0.033}, "notes_on_the_results": {"warnings": ["Alone, the slab of Y₃TaO₇ carries a field, by which its bare levels were moved 0.15 eV.", "Y₃TaO₇'s bare levels, and so the dipole, are those of its partly filled plane, and may be far from a real surface's. So may the line-up, where the crystals hardly bond.", "The joined cell has rearranged, moving an atom of O in TiO₂ by 1.2 Å and an atom of O in Y₃TaO₇ by 1.3 Å, and another search could end elsewhere.", "The crystals have begun to react or mix, and the values include that. These atoms have lost at least half of their shortest bonds to their own crystal, and are bonded to the other: 1 O of TiO₂ (from Ti to Y).", "Alone, the slab of Y₃TaO₇ has rearranged, moving an atom of O by 1.9 Å. Its bare levels are that slab's, and the work is measured against it."]}, "run_times": ["structure search with the learned potential PET-MAD and D3 (254 atoms): 1,037 s on 16 vCPUs (AMD EPYC).", "r²SCAN+rVV10 potentials and edges of a bulk crystal in our DFT code, 2 runs (6 to 22 atoms): 7 to 15 s each on 16 vCPUs (AMD EPYC, Intel Xeon).", "HSE06 band edges of a bulk crystal in our DFT code (6 atoms): 8 s on 16 vCPUs (AMD EPYC).", "HSE06 band edges of a bulk crystal in our DFT code (22 atoms): 13 s on 60 vCPUs (AMD EPYC).", "r²SCAN+rVV10 relaxation of a slab in our DFT code, 5 runs (110 to 254 atoms): 87 to 846 s each on 16 vCPUs (Intel Xeon).", "r²SCAN+rVV10 single point of a slab in our DFT code, 5 runs (110 to 254 atoms): 87 to 369 s each on 16 vCPUs (Intel Xeon)."]}